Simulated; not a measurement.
{"formula": "Ag3Rh(PO4)2", "space_group": "C2/m", "property": "Bader charges", "method": {"name": "r²SCAN, with Bader's analysis of the density", "program": "our DFT code", "known_error": "In our tests on over 100 crystals, our DFT code's and VASP's mean charges of an element differed by 0.01 e in the median, and by about 0.3 e at most, in perchlorates, where our DFT code's match a calculation with all the electrons."}, "notes": ["Sites are numbered by element in the order of the structure's list, and are given only where an element's atoms differ by 0.05 e or more.", "A Bader charge is not an oxidation state: in a salt it's usually smaller, and in an alloy it also counts how the atoms share the space.", "Our own script averages the atoms' charges, and gives any maximum of the density on a bond between two like atoms of a non-metal or metalloid to those atoms.", "The remaining notes are on the crystal's structure and ground state.", "r²SCAN puts Cu's and Ag's filled d levels too high, so such a compound's gap is typically 0.8 to 1.5 eV too narrow, and can close."], "values": {"mean_charges_e": {"Ag": 0.72, "Rh": 1.54, "P": 3.85, "O": -1.42}, "charges_of_unlike_sites_e": {"O1": -1.42, "O2": -1.47, "O3": -1.4}, "mean_basin_volumes_Å3": {"Ag": 17.6, "Rh": 11.8, "P": 2.8, "O": 12.0}}, "structure": {"cell": {"a": 8.481, "b": 5.378, "c": 7.307, "beta": 93.42}, "sites": [["Ag", "2a", 0, 0, 0], ["Ag", "4i", 0.3262, 0, 0.826], ["Rh", "2c", 0, 0, 0.5], ["P", "4i", 0.3409, 0, 0.3074], ["O", "4i", 0.238, 0, 0.4714], ["O", "4i", 0.2447, 0, 0.1229], ["O", "8j", 0.0481, 0.2673, 0.6936]], "relaxed_in": "r²SCAN", "starting_structure": "a guess, made by putting other elements into another crystal's structure, and relaxing or resizing it with learned potentials"}, "ground_state": {"method": "r²SCAN", "program": "our DFT code", "energy_above_hull_meV_per_atom": 2, "magnetic_order": "none"}, "run_times": {"this_property": ["Our DFT code, r²SCAN single point with Bader charges (14 atoms, 240 k-points): 28 s on 4 vCPUs (AMD EPYC)."]}}